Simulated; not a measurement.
{"reaction": "Ru(CH3)Cp(CO) + CH4 → RuH(CH3)2Cp(CO)", "what": "Oxidative addition in the gas: the metal inserts into the C–H bond of CH4.", "abbreviations": {"Cp": "cyclopentadienyl, C5H5"}, "about": "One reaction of two uncharged molecules in the gas. The first is a precursor for atomic layer or chemical vapour deposition, a fragment of one or the product of its earlier exchanges, and the other a co-reactant, etchant, by-product or radical that it may meet. Such reactions run where doses overlap, and are only analogues of those on a surface. The reaction was listed by rule, so the same pair may react faster in another way, and its molecules may never have been made. Each is taken as a monomer, though some, such as BH3 and many of Al's, dimerise. Formulas show which atoms are joined, and no multiple bonds.", "method": {"program": "PySCF 2.15.1, in Gaussian basis sets with density fitting. Elements beyond Kr have scalar-relativistic core potentials, and lighter ones no relativity.", "search": "The learned potential OrbMol-v2 searched each molecule's shapes, conformers and spins. It sought the path from random guesses with the bonds half made, and by drawing the free molecules together, and followed each saddle down on both sides. Isomers of one complex are taken to interconvert freely.", "structures": "The lowest few forms of each molecule and the lowest path's saddles were relaxed in ωB97X-D3(BJ), in def2-TZVP with def2-SVP on C and H. So were that path's intermediates, and the reactants' complex and the deepest one where the potential binds them by over 34 kJ/mol, in one whole spin. That functional also gave the harmonic vibrations (by finite differences), the dipoles, the Mayer bond orders and the Hirshfeld charges, whose free atoms are spherical, spin-restricted Hartree–Fock ones.", "energies": "Single points on those structures in def2-TZVPD, with no counterpoise correction. ωB97M-V is the main method, and each molecule has the spin that is lowest in it. Open shells are unrestricted, and so is a singlet saddle, pair's complex or molecule with a partly filled d shell, where ωB97X-D3(BJ) finds that lower. Those states were tested for stability only in that functional, from which the others start. The d⁰ molecules of Cr, Ru and Os were tested too, unless a doubt says otherwise, but are taken as open shells only where all four functionals prefer that by 8 kJ/mol or more, since exact exchange favours it. Other singlet molecules are restricted and untested. r²SCAN has no exact exchange, and usually puts barriers too low. Spin–orbit coupling is left out, but for the levels of free O, OH and halogen atoms, which are from separate first-order PBE0 runs in our DFT code.", "thermal_terms": "Ideal gases at 1 bar, of rigid rotors with unscaled harmonic vibrations, each in one conformer. The entropy of modes under about 100 cm⁻¹ is damped by Grimme's formula. All the methods share these terms.", "rates": "Transition-state theory from the free reactants over each saddle, with Eckart's tunnelling. That is in series with their meeting, as hard spheres 5 Å across, and with the products' parting, by detailed balance with such a meeting (or for a single product, with its falling apart at kT/h). They're forward rates, in the limit of high pressure, with any complex in a steady state. An error of 10 kJ/mol changes one eightfold at 300 °C. The shared entropies' error can be tenfold too, and isn't in the spread."}, "known_errors": ["Against measurements on small molecules, ωB97M-V missed three of our five marks. Its reaction enthalpies are off by 7 kJ/mol on average (8%) in 27 cases with no transition metal, which passed, and by 20 (24%) in 14 with one, which missed. Its 16 rates of abstraction are off threefold on average, which passed. Its 12 other rates are off twentyfold, and their changes between like cases by 106%, which missed. The worst are its only two of transition metals: Ti(NMe2)4 with NH3 is ten million times too slow, for no known reason, and Fe(CO)4 with H2, which changes spin, 20,000 times too fast. Its 20 activation energies are off by 7 kJ/mol (42%), which missed. In that order CCSD(T), which lacks that Ti case, is off by 6%, 16%, elevenfold, eightfold and 21%. Four more cases have no calculated rate. Nearly all the rates are of silanes and germanes, and none is of Mo, W, Ru, Rh or Ir, nor of an exchange between centres, a silylation, an addition to an oxo or a transfer of O.", "In 47 random cases with a rate, most of them small, a separate search from other random starts gave one over ten times higher in 1 (2%), by 300,000 times, and over ten times lower in 2.", "DFT refines only the potential's lowest saddle for a stage, unless that fails. "], "molecules": {"Ru(CH3)Cp(CO)": {"spin": "singlet", "charges_e": ["Ru +0.32"], "dipole_D": 2.62, "symmetry_number": 1}, "CH4": {"spin": "singlet", "reacting_bonds": ["C–H 1.10 Å, order 1.00"], "dipole_D": 0.0, "symmetry_number": 12}, "RuH(CH3)2Cp(CO)": {"spin": "singlet", "reacting_bonds": ["Ru–C 2.14 Å, order 0.87", "Ru–H 1.57 Å, order 0.75"], "charges_e": ["Ru +0.37"], "dipole_D": 2.95, "symmetry_number": 1}}, "the_parted_bond_in_the_product": "C–H 3.33 Å, order 0.00", "reaction_enthalpy_at_298_K_kJ_mol": {"ωB97M-V": 4.9, "PW6B95-D3(BJ)": 14.4, "PBE0-D3(BJ)": -0.7, "r²SCAN-D4": -9.8, "range": "24.2 kJ/mol, of values near zero", "signs": "differ"}, "of_which_zero_point_kJ_mol": 9.6, "reaction_entropy_at_298_K_J_mol_K": -158.4, "ωB97M-V_reaction_free_energy_at_1_bar_kJ_mol": {"100 °C": 63.9, "200 °C": 79.5, "300 °C": 94.8, "400 °C": 109.9}, "paths": [{"whole_spin": "singlet", "tries": 176, "path": "The lowest found. A lower one may exist.", "stages": [{"no_saddle_in_DFT": "The potential has one between the reactants' complex and an intermediate with both the old and the new bonds. DFT converged no saddle from it.", "electronic_energy_of_the_potentials_saddle_over_the_free_reactants_kJ_mol": {"ωB97M-V": -10.6, "PW6B95-D3(BJ)": -12.3, "PBE0-D3(BJ)": -9.8, "r²SCAN-D4": -8.6, "range": "3.7 kJ/mol, 36% of their mean size", "signs": "agree"}}, {"saddle_between": "an intermediate with both the old and the new bonds and the product, by descents on the potential, whose saddle is like this one", "imaginary_mode_cm-1": "693i", "enthalpy_over_the_free_reactants_at_298_K_kJ_mol": {"ωB97M-V": 12.6, "PW6B95-D3(BJ)": 21.1, "PBE0-D3(BJ)": 5.1, "r²SCAN-D4": -1.2, "range": "22.3 kJ/mol, 223% of their mean size", "signs": "too near zero to tell"}, "of_which_zero_point_kJ_mol": 5.6, "entropy_at_298_K_J_mol_K": -157.4, "parting": ["C–H 1.61 Å, order 0.26"], "forming": ["Ru–C 2.19 Å, order 0.72", "Ru–H 1.57 Å, order 0.65"], "charge_on_the_first_reactants_atoms_e": 0.08, "structure_Å": "Ru 0.00 0.00 0.00; C -0.52 -1.55 -1.36; H -1.62 -1.56 -1.48; H -0.06 -1.37 -2.34; H -0.21 -2.56 -1.02; C -0.51 2.08 0.69; H -0.57 2.36 1.74; C -1.60 1.61 -0.13; H -2.62 1.47 0.20; C -1.09 1.38 -1.43; H -1.66 1.00 -2.27; C 0.31 1.67 -1.44; H 0.97 1.61 -2.30; C 0.66 2.13 -0.12; H 1.65 2.46 0.20; C 1.61 -0.89 0.02; O 2.62 -1.45 0.02; C -1.19 -1.33 1.27; H -0.77 -2.35 1.28; H -1.42 -1.05 2.31; H 0.06 -0.36 1.53; H -2.14 -1.35 0.73"}], "lowest_complexes_found": [{"what": "an intermediate with both the old and the new bonds", "enthalpy_over_the_free_reactants_at_298_K_kJ_mol": {"ωB97M-V": -22.7, "PW6B95-D3(BJ)": -17.1, "PBE0-D3(BJ)": -22.8, "r²SCAN-D4": -21.7, "range": "5.7 kJ/mol, 27% of their mean size", "signs": "agree"}, "entropy_at_298_K_J_mol_K": -130.8, "parting": ["C–H 1.14 Å, order 0.81"], "forming": ["Ru–C 2.57 Å, order 0.24", "Ru–H 1.87 Å, order 0.18"], "charge_on_the_first_reactants_atoms_e": -0.05}]}], "rates": {"°C": [100, 200, 300, 400], "log10_rate_constant_cm3_per_molecule_and_s": {"ωB97M-V": [-16.3, -15.8, -15.4, -15.1], "PW6B95-D3(BJ)": [-17.5, -16.7, -16.2, -15.8], "PBE0-D3(BJ)": [-15.3, -15.0, -14.7, -14.5], "r²SCAN-D4": [-14.3, -14.2, -14.1, -14.0], "range": [3.2, 2.5, 2.1, 1.8]}, "ωB97M-V_log10_chance_per_collision": [-7.0, -6.6, -6.2, -6.0], "ωB97M-V_limited_at_300_°C_by": "a saddle", "ωB97M-V_tunnelling_factor_at_the_highest_saddle": [1.4, 1.2, 1.2, 1.1]}, "doubts": ["A single product has to lose its energy in collisions, so at a reactor's low pressure the rate can be far lower, or the product may fall apart in another way.", "Some of these results are doubtful; see the notes after them."], "notes_on_the_results": {"doubts": ["In ωB97X-D3(BJ) RuH(CH3)2Cp(CO) has a singlet form at least 35 kJ/mol lower, in which a new C–H bond has formed, so it may not last.", "A stage of the singlet path has no saddle in DFT, and its rate takes that stage to be no bottleneck.", "The product's values are for its lowest isomer, whose new ligands are 127° apart. The path may end in a higher isomer that has them side by side, and no way between the two was sought."]}, "run_times": ["search over shapes, conformers and spins, with the learned potential OrbMol-v2, 3 runs (5 to 22 atoms): 9 to 266 s each on 4 vCPUs (AMD EPYC, Intel Xeon).", "ωB97X-D3(BJ) relaxations and vibrations, and single points in four functionals, in PySCF, 2 runs (17 to 22 atoms): 2,009 to 4,820 s each on 8 vCPUs (AMD EPYC, Intel Xeon).", "ωB97X-D3(BJ) relaxations and vibrations, and single points in four functionals, in PySCF (5 atoms): 15 s on 4 vCPUs (AMD EPYC).", "search for a reaction's path, with the learned potential OrbMol-v2, 2 runs (22 atoms): 572 to 1,077 s each on 16 vCPUs (AMD EPYC, Intel Xeon).", "ωB97X-D3(BJ) saddle search and vibrations, and single points in four functionals, in PySCF, 2 runs (22 atoms): 1,995 to 16,088 s each on 8 vCPUs (AMD EPYC).", "ωB97X-D3(BJ) relaxation of a complex, its vibrations, and single points in four functionals, in PySCF (22 atoms): 2,039 s on 8 vCPUs (AMD EPYC)."]}